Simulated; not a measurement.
{"formula": "Cs2Na(NH2)3", "space_group": "P4_2/m", "property": "orbital make-up of the electronic states", "method": {"name": "r²SCAN, with Löwdin's projections of the states", "program": "our DFT code", "known_error": "In our tests on 61 crystals, our DFT code and VASP agreed within 0.05 eV on a centre and 1 point on a share nine times in ten, but another choice of orbitals often changes a share by 10 to 60% of itself, and typically moves a centre by 0.1 eV, or by 0.3 for an early metal's d and 0.7 for a metal's p."}, "notes": ["Our DFT code projects the states on free atoms' orbitals, made orthogonal by Löwdin's method, and our own script averages over energy, so counts and shares are approximate.", "A shell's centre is the mean energy of the middle 80% of its filled states, over all its element's atoms, and its marks are the means around their 10% and 90% points. Its count includes its share of the bonds, so a formally empty shell has one too.", "What a shell has below the lowest energy that is counted, as in the 2s bands of N, O and F, is left out, so its count can be short.", "Energies are from the valence-band top, and states are counted down to −12 eV, or −17 for Cs 5p. A shell may have gaps between its marks, so its centre is a mean and needn't be a level. Weight in a distant band can pull a mark far out, and the centre too.", "The shares of the highest filled and the lowest empty state are means over any states that are degenerate with them. Those within 0.3 eV can differ, since a flatter band nearby can outweigh that state.", "The empty d shell of Cs isn't projected on, so the other atoms' shares take in part of that weight.", "These states are calculated without spin–orbit coupling, which would split Cs 5p.", "The remaining notes are on the crystal's structure and ground state.", "The gap in r²SCAN is typically 20 to 30% too narrow, by our tests."], "caution": "Some of these results are doubtful; see the notes after them.", "structure": {"cell": {"a": 7.708, "c": 13.255}, "sites": [["Cs", "2a", 0, 0, 0], ["Cs", "2f", 0.5, 0.5, 0.25], ["Cs", "4i", 0, 0.5, 0.1564], ["Na", "4j", 0.3682, 0.3398, 0], ["N", "4j", 0.2989, 0.6469, 0], ["N", "8k", 0.1961, 0.7221, 0.3491], ["H", "8k", 0.0817, 0.6615, 0.3669], ["H", "8k", 0.1567, 0.8125, 0.2974], ["H", "8k", 0.2698, 0.3089, 0.44]], "relaxed_in": "r²SCAN", "starting_structure": "a guess, made by putting other elements into another crystal's structure, and relaxing or resizing it with learned potentials"}, "values": {"filled_shells": {"Cs 5p": {"electrons_per_atom": 6.0, "centre_eV": -8.21, "lower_mark_eV": -8.6, "upper_mark_eV": -7.7}, "N 2p": {"electrons_per_atom": 4.5, "centre_eV": -2.49, "lower_mark_eV": -6.0, "upper_mark_eV": -0.2}, "H 1s": {"electrons_per_atom": 0.4, "centre_eV": -5.68, "lower_mark_eV": -6.3, "upper_mark_eV": -3.0}}, "shares_within_0.3_eV_of_the_valence_band_top_percent": {"N 2p": 93, "the rest": 7}, "shares_within_0.3_eV_of_the_conduction_band_bottom_percent": {"H 1s": 9, "N 2p": 7, "the rest": 84}, "shares_of_the_highest_filled_state_percent": {"N 2p": 94, "the rest": 6}, "shares_of_the_lowest_empty_state_percent": {"H 1s": 8, "N 2p": 4, "the rest": 87}}, "ground_state": {"method": "r²SCAN", "program": "our DFT code", "energy_above_hull_meV_per_atom": 0, "magnetic_order": "none"}, "notes_on_the_results": {"notes": ["The highest energy at which Cs 5p holds most of the states is −7.67 eV, and the next band begins 1.50 eV above that.", "The rest of the states lies in shells that aren't named, such as most elements' outer s, or in no orbital, as between the atoms. At the conduction-band bottom it is so large that the named shells are a poor description. Most metals' empty p shells aren't projected on, so their neighbours' counts and shares take in part of that weight."]}, "run_times": {"this_property": ["Our DFT code, r²SCAN single point with density of states (48 atoms, 48 k-points, 320-point k-mesh for the density of states): 75 s on 16 vCPUs (Intel Xeon)."]}}